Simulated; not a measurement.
{"formula": "RbGaAs2O7", "space_group": "P-1", "property": "band gap", "method": {"name": "HSE06, without phonons or spin–orbit coupling, but for the values that name the coupling", "program": "dft", "known_error": "In our tests on crystals other than halides to which it gave 4 to 6 eV, HSE06 missed 14 measured band gaps by 0.4 eV on average, nearly always too narrow, and 28 edges of absorption by as much, either way."}, "notes": ["Coordinates of k are in the reciprocal axes of the conventional cell."], "values": {"band_gap_eV": 5.0, "gap_type": "indirect", "valence_top_at": "zone-boundary point k = (0, 0, 0.5)", "conduction_bottom_at": "Γ", "least_direct_gap_eV": 5.07, "least_direct_gap_at": "Γ", "band_gap_with_spin_orbit_eV": 5.0}, "structure": {"cell": {"a": 6.347, "b": 6.434, "c": 8.316, "alpha": 96.31, "beta": 103.6, "gamma": 103.48}, "sites": [["Rb", "1a", 0, 0, 0], ["Rb", "1b", 0, 0, 0.5], ["Ga", "2i", 0.3764, 0.6868, 0.2268], ["As", "2i", 0.1761, 0.4698, 0.8123], ["As", "2i", 0.489, 0.2433, 0.3351], ["O", "2i", 0.0879, 0.6826, 0.2744], ["O", "2i", 0.218, 0.6481, 0.9842], ["O", "2i", 0.2298, 0.6255, 0.6551], ["O", "2i", 0.321, 0.3739, 0.2241], ["O", "2i", 0.3318, 0.2918, 0.8222], ["O", "2i", 0.4294, 0.9974, 0.2216], ["O", "2i", 0.4609, 0.2447, 0.529]], "relaxed_in": "r²SCAN", "starting_structure": "a guess, made by putting other elements into another crystal's structure, and relaxing or resizing it with learned potentials"}, "ground_state": {"method": "r²SCAN", "program": "dft", "energy_above_hull_meV_per_atom": 0, "band_gap_eV": 3.77, "magnetic_order": "none"}, "notes_on_the_results": {"notes": ["Spin–orbit coupling doesn't change the gap in r²SCAN on this structure, and so is taken not to change HSE06's."]}, "run_times": {"this_property": ["HSE06 single point with band energies (22 atoms, 18 k-points, bands at 6 k-points): 25 s on 16 vCPUs (Intel Xeon).", "r²SCAN+SOC single point with band energies (22 atoms, 36 k-points, with a search for the band edges over many further k-points): 34 s on 16 vCPUs (Intel Xeon).", "Together these used 16 vCPU-minutes.", "Of these, the runs added for a study of the band edges with spin–orbit coupling (methods run: r²SCAN+SOC) used 9.1 vCPU-minutes.", "A calculation may also rest on runs that weren't added for it."]}}